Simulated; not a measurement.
{"property": "local vibrational modes of a defect", "host": "monoclinic ZrO₂", "formula": "ZrO2", "defect": "Mg on a site of Zr paired with N on a site of O", "symbol": "Mg_Zr–N_O", "charge": "0", "space_group_of_the_host": "P2_1/c", "series": ["Local modes of N on a site of O paired with another defect, in monoclinic ZrO₂", "Local modes of Mg_Zr–N_O in monoclinic ZrO₂, by charge", "Local modes of Mg_Zr–N_O(0) across hosts"], "method": "Every value is calculated by DFT, and not measured, in the plane-wave PAW program VASP 6.6.1, and is in the meta-GGA r²SCAN unless it's under another method's name. The cell has 72 sites, on the lattice of r²SCAN in our DFT code, with one mean-value k-point, a cutoff of 500 eV and the PAW files Mg, N_GW_new, O_GW_new and Zr_sv_GW. Each run began with a rough one in PBEsol. The form and spin that it starts from were the lowest at this charge in HSE06, in a search of many sites, shapes and spins in our DFT code, on an earlier build, in which this charge is stable for some Fermi levels. That leaves out states whose carrier spreads into the host's bands. Such a search misses a lower form in about 4% of cases. r²SCAN relaxed that start, and moved the light atom (N#1) by ±0.02 Å along three axes. The other force constants began as the perfect supercell's in r²SCAN, with guessed springs for new bonds. Those that a local mode needs were then calculated, by further moves along it, until at least 95% of it lay along calculated moves. That analysis is by our own code. To compare methods, the screened hybrid HSE06 and the GGAs PBEsol and RPBE were each set to relax the defect in that cell, and to move it there along the highest of those modes, up to three (only the highest of a degenerate set), allowing for a small change in their shape. All keep that one lattice. Each method's own would change its values. There is no dispersion term, spin–orbit coupling, temperature or zero-point expansion of the lattice.", "lab_check": "For modes of heavier atoms, r²SCAN passed a check against 45 measured lines in semiconductors, with none in an oxide. It found no mode for one. Its harmonic values of the rest were 2.0% off on average and 9% at worst, and its changes between defects in one host were 8% off, with the right sign in 269 of the 270 that were over 3%. HSE06 was about 2% off, and PBEsol and RPBE 3 to 4% too low. Over both H and heavier atoms, 45 isotope shifts were 4.6% off. Most of the measured lines were read in abstracts, reviews and tables, and no mode in a gap of the host's bands was among them.", "known_error": "In 95 defects in oxides, nitrides and other crystals with wide gaps, a cell of about twice this size changed local modes by 0.5% on average and 2.6% at most, but for one that relaxed otherwise. A 2×2×2 k-mesh changed those of about 120 defects by 0.2% on average and 3% at most. Harder PAW files at 950 eV changed 115 defects' modes by 0.5% on average and 7% at most. Moving every atom changed three defects' by at most 0.2%. A mode near a band's edge can count as local in one cell and not in another, and one can be missed if it's weakly localised, above all in a gap, or if it lies mostly on a displaced neighbour. Under 1,000 cm⁻¹ HSE06's values, which come from its forces, are now and then rough. ", "definitions": "A local mode here lies outside the perfect crystal's phonon bands (over 1% above their top, or in a gap and 2.5% clear of them), and has at least 30% of its kinetic energy on the light atoms and their neighbours. The defect's other atoms may have modes of their own, which are given apart, and only where they were calculated and lie over 2% above the bands. The point group is that of the atoms within about 3 Å of the defect, to 0.05 Å. Modes that it makes degenerate are given as one, at their mean, since the cell's shape and its k-points can split them, and can lower the point group too. Wavenumbers are harmonic unless they're called anharmonic, and are for each element's commonest isotope. Whether a mode shows in infrared absorption or Raman scattering isn't calculated. A light atom's force constants and own wavenumbers are with every other atom held, along its three principal axes, and aren't lines of a spectrum. Its quartiles are those of the wavenumbers among which its kinetic energy along that axis is shared once all atoms move. Inside the host's bands these are rough, since they rest mostly on the perfect crystal's force constants, and are no sharp lines. A small v is a vacancy.", "notes": ["In the search this charge was stable over less than 0.15 eV of Fermi levels in HSE06, so it may not occur in equilibrium."], "structure_in_r²SCAN": {"shape": "One Mg lies on a 7-fold site of Zr, with 6 O at 2.01 to 2.27 Å and 1 N at 2.38 Å. One N lies 0.75 Å from a 3-fold site of O, with 1 O at 1.38 Å, 2 Zr at 2.23 to 2.26 Å and 1 Mg at 2.38 Å. Those two atoms are 2.38 Å apart. Of the host's other atoms, these have drawn apart: O–Zr from 2.16 to 3.06 Å.", "point_group": "C1", "atoms_Å": {"N#1": "0.000 0.000 0.000", "O#2": "-0.035 -0.367 1.326", "Zr#3": "1.616 -1.050 -1.129", "Zr#4": "-1.448 1.608 -0.657", "Mg#5": "1.201 1.383 1.514"}, "largest_force_left_eV/Å": 0.008}, "electrons_in_r²SCAN": {"net_spin_μB": 1, "moments_in_the_atoms'_spheres_μB": {"N#1": 0.52, "O#2": 0.16}, "least_gap_within_one_spin_at_the_k_point_eV": 1.54, "energies_of_other_net_spins_above_it_unrelaxed_eV": {"3 μB": 3.31}}, "top_of_the_host's_phonon_bands_in_r²SCAN": "806 cm⁻¹, from the force constants of a perfect cell of 144 sites. Those lack the long-range field of the longest longitudinal optical waves, which may lie higher, or in a gap. Without that field a gap among the optical bands can also close, and a mode in it then isn't listed.", "local_modes": [{"r²SCAN_wavenumber_cm⁻¹": 1044, "degeneracy": 1, "lies": "29% above the host's phonon bands", "motion": "It mainly stretches O#2–N#1.", "shares_of_its_kinetic_energy": {"N#1": 0.56, "O#2": 0.44}, "moves_for_a_longest_of_1": {"N#1": "0.04 0.26 -0.96", "O#2": "-0.06 -0.25 0.79"}, "changes_of_bonds_with_those_moves": {"N#1–O#2": 1.83, "N#1–Zr#3": -0.4, "N#1–Zr#4": -0.46, "N#1–Mg#5": 0.46}, "isotopes_in_r²SCAN": [{"change": "¹⁵N in place of ¹⁴N at N#1", "wavenumber_cm⁻¹": 1024, "shift_cm⁻¹": -19.4}, {"change": "¹⁸O in place of ¹⁶O at O#2", "wavenumber_cm⁻¹": 1018, "shift_cm⁻¹": -25.6}], "by_method_cm⁻¹": {"r²SCAN": 1044, "HSE06": 1125, "PBEsol": 1067, "RPBE": 1033}, "methods'_range_as_%_of_their_mean": 8.6}], "light_atoms_in_r²SCAN": [{"atom": "N#1", "neighbours_Å": {"O#2": 1.376, "Zr#3": 2.233, "Zr#4": 2.262, "Mg#5": 2.377}, "principal_axes": [{"axis": "-0.07 -0.21 0.97", "force_constant_eV/Å²": 32.9, "own_wavenumber_cm⁻¹": 799, "quartiles_cm⁻¹": [260, 1040, 1040]}, {"axis": "-0.80 0.60 0.07", "force_constant_eV/Å²": 15.1, "own_wavenumber_cm⁻¹": 542, "quartiles_cm⁻¹": [520, 550, 570]}, {"axis": "0.60 0.77 0.21", "force_constant_eV/Å²": 7.3, "own_wavenumber_cm⁻¹": 377, "quartiles_cm⁻¹": [310, 360, 430]}]}], "bonds_by_method_Å": {"N#1–O#2": {"r²SCAN": 1.376, "HSE06": 1.357, "PBEsol": 1.364, "RPBE": 1.38}}, "host_crystal": {"primitive_cell_Å": ["5.1534 0.0000 -0.0098", "0.0000 5.2249 0.0000", "-0.8617 0.0000 5.2606"], "supercell_matrices": {"72 sites": [[-1, 1, 1], [-1, -1, 1], [1, 0, 2]]}}, "run_times": ["r²SCAN relaxation, force constants and local modes, in VASP, in the small cell (72 atoms): 3,500 s on 16 vCPUs (AMD EPYC).", "HSE06 relaxation and displacements, in VASP, in the small cell (72 atoms): 5,595 s on 32 vCPUs (AMD EPYC).", "PBEsol relaxation and displacements, in VASP, in the small cell (72 atoms): 926 s on 16 vCPUs (AMD EPYC).", "RPBE relaxation and displacements, in VASP, in the small cell (72 atoms): 770 s on 16 vCPUs (Intel Xeon).", "r²SCAN single point at another spin, in VASP, in the small cell (72 atoms): 330 s on 16 vCPUs (AMD EPYC)."]}